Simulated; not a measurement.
{"series": "Diffusion of N along grain boundaries of Mo (bcc)", "what_changes": "the boundary", "about": "These values are gathered from the members' own records, and the series may have further members that aren't given here. A pair of members is compared in the methods that have both. The methods disagree on it if two put it in opposite orders, each by more than any stated margin, and it's otherwise too close to tell if one is within that margin. Signs are counted likewise. A percentage is null where the mean size is within the margin. Agreement between methods doesn't show that they're right.", "quantities": [{"quantity": "activation energy in the easiest direction, in eV", "methods_and_checks": ["r²SCAN forms and saddles in the DFT code, from a learned potential's search, with the other methods as single points on those structures, scaled to their own lattices. They're at 0 K, with one defect in a small periodic cell. Each activation energy counts from the lowest state in its own cell, so a boundary that binds the mover can have a higher one than the crystal and still carry more. H, B, C, N and O were made to travel only as interstitials. This sort missed its lab check, of activation energies in metals. Differences between guests in one metal were off by 0.41 eV, or 148% of their measured size. Differences between metals' self-diffusion were off by 0.50 eV, or 54% of their measured size. Most guests' measurements are of the triple product, which includes segregation, and were compared with the route's top over the guest in the perfect crystal. The median of three of our higher-energy boundaries stood for a polycrystal. Each was taken in its easiest direction, though a real polycrystal needs the harder ones too."], "members": [{"member": "Σ3 (112)[1-10] symmetric tilt boundary", "r²SCAN": 1.66, "PBEsol": 1.68, "RPBE": 1.49}, {"member": "Σ3 (110) twist boundary", "r²SCAN": 1.66, "PBEsol": 1.68, "RPBE": 1.5}, {"member": "Σ5 (310)[001] symmetric tilt boundary", "r²SCAN": 1.2, "PBEsol": 1.18, "RPBE": 1.03}, {"member": "Σ13 (431)[-111] symmetric tilt boundary", "r²SCAN": 0.9, "PBEsol": 0.92, "RPBE": 0.84}, {"member": "Σ11 (332)[1-10] symmetric tilt boundary", "r²SCAN": 1.37, "PBEsol": 1.4, "RPBE": 1.29}, {"member": "Σ13 (510)[001] symmetric tilt boundary", "r²SCAN": 0.76, "PBEsol": 0.79, "RPBE": 0.69}, {"member": "Σ7 (321)[-111] symmetric tilt boundary", "r²SCAN": 0.5, "PBEsol": 0.47, "RPBE": 0.49}, {"member": "Σ3 (111)[1-10] symmetric tilt boundary", "r²SCAN": 1.89, "PBEsol": 1.99, "RPBE": 1.79}, {"member": "Σ11 (113)[1-10] symmetric tilt boundary", "r²SCAN": 1.31, "PBEsol": 1.3, "RPBE": 1.16}, {"member": "Σ17 (530)[001] symmetric tilt boundary", "r²SCAN": 1.31, "PBEsol": 1.31, "RPBE": 1.19}, {"member": "Σ9 (114)[1-10] symmetric tilt boundary", "r²SCAN": 1.31, "PBEsol": 1.41, "RPBE": 1.16}, {"member": "Σ19 (116)[1-10] symmetric tilt boundary", "r²SCAN": 0.79, "PBEsol": 0.83, "RPBE": 0.75}, {"member": "Σ5 (210)[001] symmetric tilt boundary", "note": "For N as an interstitial, at the boundary: its highest hop along [001] moves 6 atoms at once, by 6.9 Å in all, in a cell only 7.0 Å wide, so its barrier may depend on that width.", "r²SCAN": 0.95, "PBEsol": 0.98, "RPBE": 0.84}, {"member": "Σ9 (221)[1-10] symmetric tilt boundary", "r²SCAN": 1.24, "PBEsol": 1.29, "RPBE": 1.14}, {"member": "Σ5 (001) twist boundary", "r²SCAN": 1.77, "PBEsol": 1.71, "RPBE": 1.57}], "agreement": {"margin": 0.05, "all methods": {"on_each_member's_sign": {"agree": 15, "disagree": 0}, "on_each_pair's_order": {"agree": 92, "disagree": 0, "too_close_to_tell": 13}}, "PBEsol against r²SCAN": {"on_each_member's_sign": {"agree": 15, "disagree": 0}, "on_each_pair's_order": {"agree": 93, "disagree": 0, "too_close_to_tell": 12}, "mean_difference": 0.0213, "mean_absolute_difference_as_percent_of_the_mean_size": 3.0, "mean_absolute_difference_in_changes_between_members_as_percent_of_their_mean_size": 10.4}, "RPBE against r²SCAN": {"on_each_member's_sign": {"agree": 15, "disagree": 0}, "on_each_pair's_order": {"agree": 95, "disagree": 0, "too_close_to_tell": 10}, "mean_difference": -0.113, "mean_absolute_difference_as_percent_of_the_mean_size": 9.1, "mean_absolute_difference_in_changes_between_members_as_percent_of_their_mean_size": 13.5}}}, {"quantity": "segregation energy of the lowest state, in eV (negative where it's bound)", "methods_and_checks": ["r²SCAN forms and saddles in the DFT code, from a learned potential's search, with the other methods as single points on those structures, scaled to their own lattices. They're at 0 K, with one defect in a small periodic cell. Each activation energy counts from the lowest state in its own cell, so a boundary that binds the mover can have a higher one than the crystal and still carry more. H, B, C, N and O were made to travel only as interstitials. This sort missed its lab check, of activation energies in metals. Differences between guests in one metal were off by 0.41 eV, or 148% of their measured size. Differences between metals' self-diffusion were off by 0.50 eV, or 54% of their measured size. Most guests' measurements are of the triple product, which includes segregation, and were compared with the route's top over the guest in the perfect crystal. The median of three of our higher-energy boundaries stood for a polycrystal. Each was taken in its easiest direction, though a real polycrystal needs the harder ones too."], "members": [{"member": "Σ3 (112)[1-10] symmetric tilt boundary", "r²SCAN": -1.46, "PBEsol": -1.44, "RPBE": -1.34}, {"member": "Σ3 (110) twist boundary", "r²SCAN": -1.37, "PBEsol": -1.35, "RPBE": -1.26}, {"member": "Σ5 (310)[001] symmetric tilt boundary", "r²SCAN": -1.88, "PBEsol": -1.89, "RPBE": -1.7}, {"member": "Σ13 (431)[-111] symmetric tilt boundary", "r²SCAN": -1.66, "PBEsol": -1.66, "RPBE": -1.52}, {"member": "Σ11 (332)[1-10] symmetric tilt boundary", "r²SCAN": -2.26, "PBEsol": -2.27, "RPBE": -2.11}, {"member": "Σ13 (510)[001] symmetric tilt boundary", "r²SCAN": -1.93, "PBEsol": -1.93, "RPBE": -1.79}, {"member": "Σ7 (321)[-111] symmetric tilt boundary", "r²SCAN": -1.73, "PBEsol": -1.71, "RPBE": -1.59}, {"member": "Σ3 (111)[1-10] symmetric tilt boundary", "r²SCAN": -2.46, "PBEsol": -2.42, "RPBE": -2.25}, {"member": "Σ11 (113)[1-10] symmetric tilt boundary", "r²SCAN": -2.53, "PBEsol": -2.5, "RPBE": -2.27}, {"member": "Σ17 (530)[001] symmetric tilt boundary", "r²SCAN": -1.95, "PBEsol": -1.89, "RPBE": -1.78}, {"member": "Σ9 (114)[1-10] symmetric tilt boundary", "r²SCAN": -2.25, "PBEsol": -2.26, "RPBE": -2.03}, {"member": "Σ19 (116)[1-10] symmetric tilt boundary", "r²SCAN": -2.07, "PBEsol": -2.11, "RPBE": -1.88}, {"member": "Σ5 (210)[001] symmetric tilt boundary", "note": "For N as an interstitial, at the boundary: its highest hop along [001] moves 6 atoms at once, by 6.9 Å in all, in a cell only 7.0 Å wide, so its barrier may depend on that width.", "r²SCAN": -2.26, "PBEsol": -2.22, "RPBE": -2.06}, {"member": "Σ9 (221)[1-10] symmetric tilt boundary", "r²SCAN": -2.38, "PBEsol": -2.35, "RPBE": -2.21}, {"member": "Σ5 (001) twist boundary", "r²SCAN": -2.69, "PBEsol": -2.6, "RPBE": -2.43}], "agreement": {"margin": 0.05, "all methods": {"on_each_member's_sign": {"agree": 15, "disagree": 0}, "on_each_pair's_order": {"agree": 96, "disagree": 0, "too_close_to_tell": 9}}, "PBEsol against r²SCAN": {"on_each_member's_sign": {"agree": 15, "disagree": 0}, "on_each_pair's_order": {"agree": 98, "disagree": 0, "too_close_to_tell": 7}, "mean_difference": 0.0187, "mean_absolute_difference_as_percent_of_the_mean_size": 1.4, "mean_absolute_difference_in_changes_between_members_as_percent_of_their_mean_size": 7.9}, "RPBE against r²SCAN": {"on_each_member's_sign": {"agree": 15, "disagree": 0}, "on_each_pair's_order": {"agree": 98, "disagree": 0, "too_close_to_tell": 7}, "mean_difference": 0.177, "mean_absolute_difference_as_percent_of_the_mean_size": 8.6, "mean_absolute_difference_in_changes_between_members_as_percent_of_their_mean_size": 11.7}}}, {"quantity": "activation energy in the easiest direction less the perfect crystal's, in eV", "methods_and_checks": ["r²SCAN forms and saddles in the DFT code, from a learned potential's search, with the other methods as single points on those structures, scaled to their own lattices. They're at 0 K, with one defect in a small periodic cell. Each activation energy counts from the lowest state in its own cell, so a boundary that binds the mover can have a higher one than the crystal and still carry more. H, B, C, N and O were made to travel only as interstitials. This sort missed its lab check, of activation energies in metals. Differences between guests in one metal were off by 0.41 eV, or 148% of their measured size. Differences between metals' self-diffusion were off by 0.50 eV, or 54% of their measured size. Most guests' measurements are of the triple product, which includes segregation, and were compared with the route's top over the guest in the perfect crystal. The median of three of our higher-energy boundaries stood for a polycrystal. Each was taken in its easiest direction, though a real polycrystal needs the harder ones too."], "members": [{"member": "Σ3 (112)[1-10] symmetric tilt boundary", "r²SCAN": 0.87, "PBEsol": 0.88, "RPBE": 0.8}, {"member": "Σ3 (110) twist boundary", "r²SCAN": 0.87, "PBEsol": 0.89, "RPBE": 0.81}, {"member": "Σ5 (310)[001] symmetric tilt boundary", "r²SCAN": 0.41, "PBEsol": 0.39, "RPBE": 0.34}, {"member": "Σ13 (431)[-111] symmetric tilt boundary", "r²SCAN": 0.11, "PBEsol": 0.13, "RPBE": 0.15}, {"member": "Σ11 (332)[1-10] symmetric tilt boundary", "r²SCAN": 0.58, "PBEsol": 0.6, "RPBE": 0.6}, {"member": "Σ13 (510)[001] symmetric tilt boundary", "r²SCAN": -0.03, "PBEsol": 0.0, "RPBE": 0.01}, {"member": "Σ7 (321)[-111] symmetric tilt boundary", "r²SCAN": -0.29, "PBEsol": -0.32, "RPBE": -0.19}, {"member": "Σ3 (111)[1-10] symmetric tilt boundary", "r²SCAN": 1.1, "PBEsol": 1.2, "RPBE": 1.1}, {"member": "Σ11 (113)[1-10] symmetric tilt boundary", "r²SCAN": 0.52, "PBEsol": 0.51, "RPBE": 0.47}, {"member": "Σ17 (530)[001] symmetric tilt boundary", "r²SCAN": 0.52, "PBEsol": 0.52, "RPBE": 0.51}, {"member": "Σ9 (114)[1-10] symmetric tilt boundary", "r²SCAN": 0.52, "PBEsol": 0.62, "RPBE": 0.48}, {"member": "Σ19 (116)[1-10] symmetric tilt boundary", "r²SCAN": 0.0, "PBEsol": 0.03, "RPBE": 0.06}, {"member": "Σ5 (210)[001] symmetric tilt boundary", "note": "For N as an interstitial, at the boundary: its highest hop along [001] moves 6 atoms at once, by 6.9 Å in all, in a cell only 7.0 Å wide, so its barrier may depend on that width.", "r²SCAN": 0.16, "PBEsol": 0.19, "RPBE": 0.15}, {"member": "Σ9 (221)[1-10] symmetric tilt boundary", "r²SCAN": 0.45, "PBEsol": 0.5, "RPBE": 0.46}, {"member": "Σ5 (001) twist boundary", "r²SCAN": 0.98, "PBEsol": 0.92, "RPBE": 0.89}], "agreement": {"margin": 0.05, "all methods": {"on_each_member's_sign": {"agree": 13, "disagree": 0, "too_close_to_tell": 2}, "on_each_pair's_order": {"agree": 92, "disagree": 0, "too_close_to_tell": 13}}, "PBEsol against r²SCAN": {"on_each_member's_sign": {"agree": 13, "disagree": 0, "too_close_to_tell": 2}, "on_each_pair's_order": {"agree": 93, "disagree": 0, "too_close_to_tell": 12}, "mean_difference": 0.0193, "mean_absolute_difference_as_percent_of_the_mean_size": 7.2, "mean_absolute_difference_in_changes_between_members_as_percent_of_their_mean_size": 10.3}, "RPBE against r²SCAN": {"on_each_member's_sign": {"agree": 13, "disagree": 0, "too_close_to_tell": 2}, "on_each_pair's_order": {"agree": 95, "disagree": 0, "too_close_to_tell": 10}, "mean_difference": -0.00867, "mean_absolute_difference_as_percent_of_the_mean_size": 9.0, "mean_absolute_difference_in_changes_between_members_as_percent_of_their_mean_size": 13.7}}}, {"quantity": "activation energy of that mover's dilute flux in the easiest direction less the perfect crystal's, in eV (with the segregation energy counted)", "methods_and_checks": ["r²SCAN forms and saddles in the DFT code, from a learned potential's search, with the other methods as single points on those structures, scaled to their own lattices. They're at 0 K, with one defect in a small periodic cell. Each activation energy counts from the lowest state in its own cell, so a boundary that binds the mover can have a higher one than the crystal and still carry more. H, B, C, N and O were made to travel only as interstitials. This sort missed its lab check, of activation energies in metals. Differences between guests in one metal were off by 0.41 eV, or 148% of their measured size. Differences between metals' self-diffusion were off by 0.50 eV, or 54% of their measured size. Most guests' measurements are of the triple product, which includes segregation, and were compared with the route's top over the guest in the perfect crystal. The median of three of our higher-energy boundaries stood for a polycrystal. Each was taken in its easiest direction, though a real polycrystal needs the harder ones too."], "members": [{"member": "Σ3 (112)[1-10] symmetric tilt boundary", "r²SCAN": -0.59, "PBEsol": -0.56, "RPBE": -0.54}, {"member": "Σ3 (110) twist boundary", "r²SCAN": -0.5, "PBEsol": -0.46, "RPBE": -0.44}, {"member": "Σ5 (310)[001] symmetric tilt boundary", "r²SCAN": -1.47, "PBEsol": -1.51, "RPBE": -1.35}, {"member": "Σ13 (431)[-111] symmetric tilt boundary", "r²SCAN": -1.55, "PBEsol": -1.53, "RPBE": -1.37}, {"member": "Σ11 (332)[1-10] symmetric tilt boundary", "r²SCAN": -1.68, "PBEsol": -1.67, "RPBE": -1.51}, {"member": "Σ13 (510)[001] symmetric tilt boundary", "r²SCAN": -1.96, "PBEsol": -1.93, "RPBE": -1.79}, {"member": "Σ7 (321)[-111] symmetric tilt boundary", "r²SCAN": -2.03, "PBEsol": -2.03, "RPBE": -1.79}, {"member": "Σ3 (111)[1-10] symmetric tilt boundary", "r²SCAN": -1.35, "PBEsol": -1.21, "RPBE": -1.14}, {"member": "Σ11 (113)[1-10] symmetric tilt boundary", "r²SCAN": -2.01, "PBEsol": -1.98, "RPBE": -1.79}, {"member": "Σ17 (530)[001] symmetric tilt boundary", "r²SCAN": -1.43, "PBEsol": -1.38, "RPBE": -1.28}, {"member": "Σ9 (114)[1-10] symmetric tilt boundary", "r²SCAN": -1.73, "PBEsol": -1.64, "RPBE": -1.55}, {"member": "Σ19 (116)[1-10] symmetric tilt boundary", "r²SCAN": -2.08, "PBEsol": -2.08, "RPBE": -1.82}, {"member": "Σ5 (210)[001] symmetric tilt boundary", "note": "For N as an interstitial, at the boundary: its highest hop along [001] moves 6 atoms at once, by 6.9 Å in all, in a cell only 7.0 Å wide, so its barrier may depend on that width.", "r²SCAN": -2.1, "PBEsol": -2.03, "RPBE": -1.91}, {"member": "Σ9 (221)[1-10] symmetric tilt boundary", "r²SCAN": -1.93, "PBEsol": -1.85, "RPBE": -1.75}, {"member": "Σ5 (001) twist boundary", "r²SCAN": -1.71, "PBEsol": -1.69, "RPBE": -1.54}], "agreement": {"margin": 0.05, "all methods": {"on_each_member's_sign": {"agree": 15, "disagree": 0}, "on_each_pair's_order": {"agree": 88, "disagree": 0, "too_close_to_tell": 17}}, "PBEsol against r²SCAN": {"on_each_member's_sign": {"agree": 15, "disagree": 0}, "on_each_pair's_order": {"agree": 93, "disagree": 0, "too_close_to_tell": 12}, "mean_difference": 0.038, "mean_absolute_difference_as_percent_of_the_mean_size": 2.7, "mean_absolute_difference_in_changes_between_members_as_percent_of_their_mean_size": 9.1}, "RPBE against r²SCAN": {"on_each_member's_sign": {"agree": 15, "disagree": 0}, "on_each_pair's_order": {"agree": 90, "disagree": 0, "too_close_to_tell": 15}, "mean_difference": 0.17, "mean_absolute_difference_as_percent_of_the_mean_size": 10.6, "mean_absolute_difference_in_changes_between_members_as_percent_of_their_mean_size": 12.0}}}]}